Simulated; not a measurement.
{"series": "Substitutional Pd at the 1/2⟨110⟩ 60° dislocation in fcc elements", "what_changes": "the host", "about": "These values are gathered from the members' own records, and the series may have further members that aren't given here. A pair of members is compared in the methods that have both. The methods disagree on it if two put it in opposite orders, each by more than any stated margin, and it's otherwise too close to tell if one is within that margin. Signs are counted likewise. A percentage is null where the mean size is within the margin. Agreement between methods doesn't show that they're right.", "quantities": [{"quantity": "the binding energy at the best place found, in eV (positive for attraction)", "methods_and_checks": ["Plane-wave PAW DFT, on periodic arrays of dislocations 1 to 4 nm apart. PBEsol relaxed the structures, or RPBE those of Fe, Co and Ni, and the other methods are single points. This kind of calculation narrowly missed its check against measurements. r²SCAN gave 9 of 13 bindings within a factor of 1.5 (median error 18%), while H in Al, N in Fe, O in Ta and Ag in Al were 36 to 70% too weak. Differences between like cases had 13 of 16 signs right, but a median error of 53%, where 50% was allowed. That covers only the hosts Al, Fe, Ni, Cu, Ag, Ta and W."], "members": [{"member": "Al", "PBEsol": 0.19}, {"member": "Cu", "RPBE": 0.13}, {"member": "Rh"}, {"member": "Ir"}, {"member": "Pt", "PBEsol": 0.03, "r²SCAN": 0.05, "RPBE": 0.06}, {"member": "Au", "note": "Its record lists doubts.", "PBEsol": 0.02, "r²SCAN": 0.02, "RPBE": 0.02}]}]}